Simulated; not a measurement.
{"series": "Adsorption of SiH3(NSi2H6) on layered materials", "what_changes": "the material", "about": "These values are gathered from the members' own records, and the series may have further members that aren't given here. A pair of members is compared in the methods that have both. The methods disagree on it if two put it in opposite orders, each by more than any stated margin, and it's otherwise too close to tell if one is within that margin. Signs are counted likewise. A percentage is null where the mean size is within the margin. Agreement between methods doesn't show that they're right.", "quantities": [{"quantity": "adsorption energy, in eV", "methods_and_checks": ["Plane-wave PAW DFT, with one adsorbate in a periodic slab's cell. A learned potential proposed the poses, r²SCAN+rVV10 relaxed the best, and the other functionals took its lowest structure, which they relaxed again on metals and left as it was elsewhere, so another form may be lower in them. Each value is for the lowest structure found in which the adsorbate stays whole, counted from the clean slab and the free adsorbate, and is negative for binding. A member that reacted in every start, or in effect in its lowest structure, is missing. Reactions weren't searched for and no barrier was calculated, so a member with no remark on a lower product may be only metastable too. Members can also differ in their cell, as each one's coverage shows, and unlike surfaces in their slab's thickness and in how fully they're ended."], "members": [{"member": "a free sheet of graphene", "note": "0.8 per nm²; no bond to the surface; its class is unchecked against measurements", "r²SCAN+rVV10": -0.5, "rev-vdW-DF2": -0.52, "RPBE-D3": -0.49}, {"member": "a free monolayer of h-BN", "note": "0.7 per nm²; no bond to the surface; its class is unchecked against measurements", "r²SCAN+rVV10": -0.48, "rev-vdW-DF2": -0.48, "RPBE-D3": -0.47, "HSE06-D3": -0.6, "ωB97M-V": -0.61}, {"member": "a free monolayer of MoS₂", "note": "0.7 per nm²; no bond to the surface; its class is unchecked against measurements", "r²SCAN+rVV10": -0.45, "rev-vdW-DF2": -0.48, "RPBE-D3": -0.58, "HSE06-D3": -0.8, "ωB97M-V": -0.61}, {"member": "a free monolayer of WS₂", "note": "0.7 per nm²; no bond to the surface; its class is unchecked against measurements", "r²SCAN+rVV10": -0.45, "rev-vdW-DF2": -0.48, "RPBE-D3": -0.6, "HSE06-D3": -0.84, "ωB97M-V": -0.61}, {"member": "a free monolayer of WSe₂", "note": "0.7 per nm²; no bond to the surface; its class is unchecked against measurements", "r²SCAN+rVV10": -0.45, "rev-vdW-DF2": -0.45, "RPBE-D3": -0.62, "HSE06-D3": -0.86, "ωB97M-V": -0.6}], "agreement": {"margin": 0.05, "all methods": {"on_each_member's_sign": {"agree": 5, "disagree": 0}, "on_each_pair's_order": {"agree": 0, "disagree": 1, "too_close_to_tell": 9}}, "rev-vdW-DF2 against r²SCAN+rVV10": {"on_each_member's_sign": {"agree": 5, "disagree": 0}, "on_each_pair's_order": {"agree": 0, "disagree": 0, "too_close_to_tell": 10}, "mean_difference": -0.016, "mean_absolute_difference_as_percent_of_the_mean_size": 3.4, "mean_absolute_difference_in_changes_between_members_as_percent_of_their_mean_size": null}, "RPBE-D3 against r²SCAN+rVV10": {"on_each_member's_sign": {"agree": 5, "disagree": 0}, "on_each_pair's_order": {"agree": 0, "disagree": 0, "too_close_to_tell": 10}, "mean_difference": -0.086, "mean_absolute_difference_as_percent_of_the_mean_size": 20.2, "mean_absolute_difference_in_changes_between_members_as_percent_of_their_mean_size": null}, "HSE06-D3 against r²SCAN+rVV10": {"on_each_member's_sign": {"agree": 4, "disagree": 0}, "on_each_pair's_order": {"agree": 0, "disagree": 0, "too_close_to_tell": 6}, "mean_difference": -0.318, "mean_absolute_difference_as_percent_of_the_mean_size": 69.4, "mean_absolute_difference_in_changes_between_members_as_percent_of_their_mean_size": null}, "ωB97M-V against r²SCAN+rVV10": {"on_each_member's_sign": {"agree": 4, "disagree": 0}, "on_each_pair's_order": {"agree": 0, "disagree": 0, "too_close_to_tell": 6}, "mean_difference": -0.15, "mean_absolute_difference_as_percent_of_the_mean_size": 32.8, "mean_absolute_difference_in_changes_between_members_as_percent_of_their_mean_size": null}}}]}